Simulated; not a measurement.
{"subject": "Segregation of Zr to the Σ13 (510)[001] symmetric tilt boundary of Cu (fcc)", "series": ["Guests at the Σ13 (510)[001] symmetric tilt boundary of Cu (fcc), in which the guest changes", "Zr at the grain boundaries of Cu (fcc), in which the boundary changes", "Zr at the Σ13 (510)[001] symmetric tilt boundary of fcc metals, in which the host changes"], "method": "Plane-wave PAW r²SCAN, at a cutoff of 450 eV, with no spin–orbit coupling, zero-point energy or entropy. The periodic cell has 204 sites and one guest for every 0.98 nm² of the boundary, 9.1 Å from its images. Its size is fixed, and its second boundary, whose atoms are held, is 12.1 Å away. The learned potential PET-MAD proposed forms at the boundary from 27 starts. r²SCAN relaxed 7 of those forms, mostly the likeliest to be lowest. The perfect crystal, in a cell of 108 sites, was searched likewise. The starts had the guest both on sites and in holes, and an atom that it replaces goes to the perfect crystal. A guest beside a vacancy wasn't tried, and a large one may lie lower there. Relaxations ran to 0.015 eV/Å, looser than the program's default, on 4 k-points with a Gaussian smearing of 0.25 eV. Each energy is a single point on 25 k-points, at a smearing of 0.15 eV, with a search for lower electronic states, extrapolated to no smearing. In those the program solves a few k-points and interpolates to the rest, which isn't its default, and the search's trials take a coarser mesh. The other cells' meshes are about as dense. The other methods are such single points on r²SCAN's lowest structures, scaled to their own volume of Cu: PBEsol (360 eV, lengths × 0.9964) and RPBE (360 eV, lengths × 1.0269). Neighbours are an element's atoms up to 1.25 times as far as its nearest. A segregation energy is a form's energy less that of the guest's lowest form in the perfect crystal, so a negative one means that the boundary binds it. Whether the guest would dissolve or precipitate isn't tested.", "known_errors": "In our tests on 14 cases in metals, twice the area moved the lowest segregation energy by 0.04 eV on average (6% of the mean size, and at most 0.20 eV), and the change in the work of separation by 0.05 eV on average (5% of the mean size, and at most 0.39 eV). Harder searches on other potentials found a form over 0.05 eV lower, in the bulk or at the boundary, in none of 40 random cases, and on the faces in 1 of 40.", "lab_check": "This sort missed its lab check, of segregation energies in metals. Differences between guests' enthalpies in one metal were off by 0.43 eV, or 139% of their measured size. The median of three of our higher-energy boundaries stood for a polycrystal. Ours is the lowest site's energy at 0 K, while a measurement is made hot, and averages over many sites.", "clean_boundary": {"method": "r²SCAN", "crystal": "fcc", "sigma": 13, "disorientation_deg": 22.62, "energy_J_m2": 0.942, "excess_volume_A": 0.22, "work_of_separation_J_m2": 2.78, "roomiest_hole_radius_A": 2.04, "roomiest_hole_radius_in_the_bulk_A": 1.79, "repeat_in_coincidence_cells": 1, "found_by": "A search of 1,031 trials on interatomic potentials, ranked by the learned PET-MAD, varied the grains' slide, the boundary's number of atoms and its repeat, at the crystal's composition. r²SCAN relaxed the lowest candidates, and this is the lowest of those that ended soundly, or the simplest that ties with it. Another form lies within 3% of its energy."}, "in_the_perfect_crystal": [{"form": "in place of Cu", "r²SCAN": {"site_without_the_guest": {"neighbours": "12 Cu at a mean 2.53 Å", "Voronoi_volume_A3": 11.4}, "guest_to_neighbours_A": {"Cu": [2.63, 2.63, 2.63, 2.63, 2.63, 2.63, 2.63, 2.63, 2.63, 2.63, 2.63, 2.63]}, "guest_Voronoi_volume_A3": 12.9, "largest_move_of_the_host_A": 0.11, "guest_Bader_charge_e": 1.51}}], "at_the_boundary": [{"form": "in place of Cu, on the plane (the roomiest site)", "such_places_per_nm2": 3.07, "r²SCAN": {"site_without_the_guest": {"neighbours": "14 Cu at a mean 2.79 Å", "Voronoi_volume_A3": 14.6}, "guest_to_neighbours_A": {"Cu": [2.73, 2.73, 2.74, 2.75, 2.75, 2.75, 2.9, 2.91, 2.94, 2.94, 2.94, 2.94, 2.96, 2.96]}, "guest_Voronoi_volume_A3": 15.8, "largest_move_of_the_host_A": 0.15, "guest_Bader_charge_e": 1.66, "segregation_energy_eV": -1.86}}, {"form": "on a site of Cu, whose atom it has pushed into a hole, on the plane", "such_places_per_nm2": 3.07, "r²SCAN": {"site_without_the_guest": {"neighbours": "14 Cu at a mean 2.79 Å", "Voronoi_volume_A3": 14.6}, "guest_to_neighbours_A": {"Cu": [2.71, 2.71, 2.71, 2.75, 2.76, 2.76, 2.92, 2.92, 2.92, 2.92, 2.95, 2.96, 2.99, 3.0, 3.37]}, "guest_Voronoi_volume_A3": 15.8, "largest_move_of_the_host_but_for_the_pushed_atom_A": 0.5, "guest_Bader_charge_e": 1.65, "segregation_energy_eV": -1.57}}, {"form": "in place of Cu, on the plane", "such_places_per_nm2": 3.07, "r²SCAN": {"site_without_the_guest": {"neighbours": "12 Cu at a mean 2.61 Å", "Voronoi_volume_A3": 12.6}, "guest_to_neighbours_A": {"Cu": [2.69, 2.73, 2.73, 2.73, 2.74, 2.74, 2.76, 2.76, 2.76, 2.77, 2.87, 2.89, 3.18]}, "guest_Voronoi_volume_A3": 15.0, "largest_move_of_the_host_A": 0.45, "guest_Bader_charge_e": 1.58, "segregation_energy_eV": -1.02}}, {"form": "on a site of Cu, whose atom it has pushed into a hole, on the plane", "such_places_per_nm2": 3.07, "r²SCAN": {"site_without_the_guest": {"neighbours": "12 Cu at a mean 2.61 Å", "Voronoi_volume_A3": 12.6}, "guest_to_neighbours_A": {"Cu": [2.69, 2.7, 2.72, 2.72, 2.76, 2.77, 2.77, 2.78, 2.78, 2.78, 2.89, 2.89, 3.12, 3.36]}, "guest_Voronoi_volume_A3": 15.1, "largest_move_of_the_host_but_for_the_pushed_atom_A": 0.69, "guest_Bader_charge_e": 1.58, "segregation_energy_eV": -0.8}}, {"form": "in place of Cu, 1.9 Å from the plane", "such_places_per_nm2": 6.14, "r²SCAN": {"site_without_the_guest": {"neighbours": "12 Cu at a mean 2.57 Å", "Voronoi_volume_A3": 11.9}, "guest_to_neighbours_A": {"Cu": [2.56, 2.56, 2.62, 2.67, 2.68, 2.68, 2.7, 2.7, 2.78, 2.78, 2.85, 2.88]}, "guest_Voronoi_volume_A3": 13.9, "largest_move_of_the_host_A": 0.31, "guest_Bader_charge_e": 1.53, "segregation_energy_eV": -0.48}}, {"form": "in place of Cu, 2.1 Å from the plane", "such_places_per_nm2": 6.14, "r²SCAN": {"site_without_the_guest": {"neighbours": "12 Cu at a mean 2.55 Å", "Voronoi_volume_A3": 11.6}, "guest_off_that_site_A": 0.63, "guest_to_neighbours_A": {"Cu": [2.58, 2.65, 2.66, 2.71, 2.72, 2.77, 2.82, 2.82, 2.86, 2.9, 2.9, 3.01, 3.14]}, "guest_Voronoi_volume_A3": 15.4, "largest_move_of_the_host_A": 0.7, "guest_Bader_charge_e": 1.59, "segregation_energy_eV": -0.43}}, {"form": "in place of Cu, on the plane (the tightest site)", "such_places_per_nm2": 3.07, "r²SCAN": {"site_without_the_guest": {"neighbours": "10 Cu at a mean 2.41 Å", "Voronoi_volume_A3": 10.6}, "guest_off_that_site_A": 0.43, "guest_to_neighbours_A": {"Cu": [2.47, 2.5, 2.53, 2.56, 2.56, 2.62, 2.65, 2.7, 2.72, 2.84, 2.98]}, "guest_Voronoi_volume_A3": 13.7, "largest_move_of_the_host_A": 0.85, "guest_Bader_charge_e": 1.51, "segregation_energy_eV": 0.79}}], "lowest_form": {"segregation_energy_eV": {"r²SCAN": -1.86, "PBEsol": -1.83, "RPBE": -1.5}, "agreement": "The methods agree on the sign. In r²SCAN, PBEsol and RPBE the boundary binds the guest. They span 0.36 eV, or 19% of the largest."}, "cohesion": {"method": "The cell is parted at the weakest cut that was found for the clean boundary (others may be as weak) by 13 Å of vacuum, with a dipole correction, and relaxed. The change in the work of separation is the guest's energy on the faces less that in its lowest form at the boundary (Rice and Wang's measure), so a positive one strengthens it and a negative one embrittles it. This is ideal brittle parting, with no plasticity, and it matters only as far as the guest gathers there. r²SCAN relaxed 3 of the potential's forms on the faces.", "lab_check": "This sort passed its lab check, of the sign of a guest's effect on cohesion in metals. Most of those measurements are loose, and the size of the change is unchecked.", "with_the_guest_in_its_lowest_form_on_or_just_under_either_face": {"form": "in place of Cu, 0.8 Å beneath the outermost plane of a face, though open to the vacuum", "r²SCAN": {"site_without_the_guest": {"neighbours": "9 Cu at a mean 2.52 Å"}, "guest_off_that_site_A": 0.42, "guest_to_neighbours_A": {"Cu": [2.67, 2.67, 2.69, 2.69, 2.72, 2.74, 2.77, 2.78, 2.87]}, "largest_move_of_the_host_A": 0.38, "guest_Bader_charge_e": 1.52, "change_in_work_function_eV": -0.06, "segregation_energy_eV": -0.58}, "change_in_work_of_separation_eV_per_guest": {"r²SCAN": 1.29, "PBEsol": 1.31, "RPBE": 1.3}, "at_this_coverage": {"r²SCAN": {"J_m2": 0.21, "percent_of_the_clean_work": 7.6}}, "agreement": "The methods agree on the sign. In r²SCAN, PBEsol and RPBE it raises the work of separation of the boundary. They span 0.02 eV, or 2% of the largest."}, "with_the_guest_left_where_that_cut_finds_it": {"form": "in place of Cu, 0.5 Å beneath the outermost plane of a face, though open to the vacuum", "r²SCAN": {"site_without_the_guest": {"neighbours": "8 Cu at a mean 2.50 Å"}, "guest_off_that_site_A": 0.44, "guest_to_neighbours_A": {"Cu": [2.66, 2.66, 2.69, 2.69, 2.76, 2.77, 2.77, 2.79]}, "largest_move_of_the_host_A": 0.15, "guest_Bader_charge_e": 1.48, "change_in_work_function_eV": -0.23, "segregation_energy_eV": -0.48}, "change_in_work_of_separation_eV_per_guest": {"r²SCAN": 1.38, "PBEsol": 1.41, "RPBE": 1.45}, "at_this_coverage": {"r²SCAN": {"J_m2": 0.23, "percent_of_the_clean_work": 8.1}}, "agreement": "The methods agree on the sign. In r²SCAN, PBEsol and RPBE it raises the work of this parting, which isn't the easiest. They span 0.07 eV, or 5% of the largest."}}, "structure": {"about": "The lowest form at the boundary, relaxed in r²SCAN, in Å, from the guest outwards. The boundary is normal to z.", "cell": [[10.727, 0.0, 0.0], [0.0, 9.116, 0.0], [0.0, 0.0, 24.288]], "atoms": "Zr 0.00 0.00 0.00; Cu -1.86 -1.99 0.00; Cu 1.86 -1.99 0.00; Cu 1.91 1.58 1.18; Cu -1.91 1.58 1.18; Cu -1.91 1.58 -1.18; Cu 1.91 1.58 -1.18; Cu 0.00 -2.18 -1.92; Cu 0.00 -2.18 1.93; Cu -1.81 -0.56 2.24; Cu -1.81 -0.56 -2.24; Cu 1.82 -0.56 2.24; Cu 1.81 -0.56 -2.24; Cu 0.00 1.17 2.71; Cu 0.00 1.17 -2.72; Cu -3.54 -0.07 -0.03; Cu 3.55 -0.07 0.00; Cu 0.00 3.30 1.48; Cu 0.00 3.30 -1.48; Cu 0.00 -3.72 0.00; Cu -1.82 3.66 0.00; Cu 1.83 3.66 0.00; Cu 0.00 -0.87 -4.10; Cu 0.00 -0.87 4.10; Cu -3.58 -2.17 1.92; Cu -3.59 -2.17 -1.92; Cu 3.59 -2.17 1.92; Cu 3.58 -2.17 -1.92; Cu -1.80 -3.89 1.79; Cu -1.79 -3.89 -1.79; Cu 1.80 -3.89 -1.78; Cu 1.80 -3.89 1.79; Cu -3.61 1.17 -2.80; Cu 3.61 1.17 -2.80; Cu 3.61 1.17 2.80; Cu -3.61 1.17 2.80; Cu -1.78 3.04 3.17; Cu 1.79 3.04 -3.17; Cu 1.79 3.04 3.17; Cu -1.78 3.04 -3.17; Cu 1.78 0.86 4.45; Cu -1.78 0.87 4.45; Cu 1.78 0.86 -4.45; Cu -1.79 0.86 -4.45; Cu 1.79 -2.54 -3.82; Cu 1.79 -2.54 3.82; Cu -1.79 -2.54 -3.82; Cu -1.79 -2.54 3.82; Cu -3.61 3.36 1.56; Cu -3.61 3.36 -1.56; Cu 3.61 3.36 1.56; Cu 3.61 3.36 -1.56; Cu -3.62 -3.74 0.00; Cu 3.63 -3.74 0.00; Cu 0.00 2.65 4.84; Cu 0.00 2.65 -4.84; Cu 0.00 -4.29 -3.49; Cu 0.00 -4.29 3.49; Cu -3.58 -0.88 4.13; Cu 3.58 -0.88 -4.14; Cu 3.58 -0.88 4.13; Cu -3.58 -0.88 -4.13; Cu -5.36 -1.88 0.00; Cu -5.36 1.52 1.16; Cu 5.36 1.52 -1.16; Cu -5.36 -0.57 2.27; Cu 5.36 -0.57 -2.27; Cu 0.00 0.55 6.22; Cu 0.00 0.55 -6.22; Cu 1.78 -1.17 5.93; Cu 1.78 -1.17 -5.93; Cu -1.79 -1.17 5.92; Cu -1.79 -1.17 -5.93; Cu 0.00 -2.91 -5.59; Cu 0.00 -2.91 5.59; Cu -5.36 3.61 0.00; Cu 3.57 2.66 4.85; Cu -3.57 2.66 4.85; Cu 3.57 2.66 -4.85; Cu -3.57 2.66 -4.85; Cu -3.58 -4.27 3.52; Cu 3.58 -4.27 3.52; Cu -3.58 -4.27 -3.52; Cu 3.58 -4.27 -3.52; Cu -5.36 -3.88 1.79; Cu -5.36 -3.88 -1.79; Cu -5.36 3.02 3.20; Cu 5.36 3.02 -3.20; Cu 5.36 0.85 -4.50; Cu 5.36 0.85 4.50; Cu 5.36 -2.54 3.83; Cu 5.36 -2.55 -3.83; Cu 1.78 4.45 5.23; Cu 1.78 4.45 -5.23; Cu -1.78 4.45 5.23; Cu -1.78 4.45 -5.23; Cu 1.78 2.29 6.56; Cu -1.79 2.29 6.56; Cu 1.78 2.29 -6.56; Cu -1.79 2.29 -6.56; Cu 3.57 0.55 6.23; Cu -3.57 0.55 6.23; Cu 3.57 0.55 -6.24; Cu -3.57 0.55 -6.24; Cu 3.57 -2.91 -5.61; Cu 3.57 -2.91 5.61; Cu -3.57 -2.91 5.61; Cu -3.58 -2.91 -5.61; Cu -0.01 -1.48 7.70; Cu -0.01 -1.49 -7.70; Cu 0.00 4.05 6.94; Cu 0.00 4.05 -6.94; Cu 5.36 -1.18 -5.95; Cu 5.36 -1.18 5.95; Cu 1.78 -3.28 7.33; Cu 1.78 -3.28 -7.33; Cu -1.79 -3.28 7.33; Cu -1.79 -3.27 -7.33; Cu 1.78 0.25 8.04; Cu -1.79 0.25 8.04; Cu 1.78 0.25 -8.04; Cu -1.79 0.25 -8.04; Cu 0.00 1.92 8.34; Cu -0.01 1.92 -8.34; Cu 3.56 -1.48 7.70; Cu 3.56 -1.48 -7.71; Cu -3.57 -1.48 7.70; Cu -3.57 -1.48 -7.71; Cu 5.36 4.45 -5.24; Cu 5.36 4.45 5.24; Cu 5.36 2.29 6.56; Cu 5.36 2.29 -6.57; Cu 3.57 4.05 6.94; Cu 3.57 4.05 -6.94; Cu -3.57 4.05 6.94; Cu -3.57 4.05 -6.94; Cu 3.57 1.92 8.34; Cu 3.57 1.92 -8.34; Cu -3.58 1.92 8.34; Cu -3.58 1.92 -8.34; Cu 1.78 3.65 8.66; Cu -1.79 3.65 8.66; Cu 1.78 3.65 -8.66; Cu -1.79 3.65 -8.66; Cu 5.36 -3.28 7.33; Cu 5.36 -3.28 -7.33; Cu 5.36 0.25 8.04; Cu 5.36 0.25 -8.04; Cu -0.01 -3.65 9.00; Cu -0.01 -3.65 -9.00; Cu 1.78 -1.78 9.40; Cu -1.79 -1.78 9.40; Cu 1.78 -1.78 -9.41; Cu -1.79 -1.78 -9.41; Cu -0.01 -0.05 9.90; Cu -0.01 -0.05 -9.91; Cu 3.57 -3.65 8.99; Cu 3.57 -3.65 -9.00; Cu -3.58 -3.65 8.99; Cu -3.58 -3.65 -9.00; Cu 1.78 1.53 10.24; Cu -1.80 1.53 10.24; Cu 1.78 1.53 -10.25; Cu -1.80 1.53 -10.25; Cu 3.57 -0.05 9.90; Cu 3.57 -0.05 -9.91; Cu -3.58 -0.05 9.90; Cu -3.58 -0.05 -9.91; Cu 5.36 3.65 8.66; Cu 5.36 3.65 -8.66; Cu -0.01 3.26 10.37; Cu -0.01 3.26 -10.38; Cu 5.36 -1.78 9.40; Cu 5.36 -1.78 -9.40; Cu -0.01 -2.15 10.99; Cu -0.01 -2.15 -10.99; Cu 3.57 3.26 10.37; Cu 3.57 3.26 -10.38; Cu -3.58 3.26 10.37; Cu -3.58 3.26 -10.38; Cu 1.78 -3.95 10.62; Cu -1.80 -3.95 10.62; Cu 1.78 -3.95 -10.63; Cu -1.80 -3.95 -10.63; Cu 5.36 1.53 10.24; Cu 5.36 1.53 -10.25; Cu 3.57 -2.15 10.99; Cu 3.57 -2.15 -10.99; Cu -3.58 -2.15 10.99; Cu -3.58 -2.15 -10.99; Cu -0.01 1.26 12.14; Cu 1.78 -0.58 12.14; Cu -1.80 -0.58 12.14; Cu 5.36 -3.95 10.62; Cu 5.36 -3.95 -10.63; Cu 1.78 3.10 12.14; Cu -1.80 3.10 12.14; Cu 3.57 1.26 12.14; Cu -3.58 1.26 12.14; Cu -0.01 -4.26 12.14; Cu 5.36 -0.58 12.14; Cu 3.57 -4.26 12.14; Cu -3.58 -4.26 12.14; Cu 5.36 3.10 12.14"}, "run_times": ["relaxations with the learned potential PET-MAD, which propose the guest's sites, 3 runs (108 to 204 atoms): 88 to 350 s each on 16 vCPUs (AMD EPYC).", "r²SCAN relaxation, 4 runs (108 to 109 atoms): 95 to 267 s each on 8 vCPUs (AMD EPYC).", "r²SCAN single point, with a search for lower electronic states, in the DFT code, 2 runs (108 atoms): 354 to 514 s each on 16 vCPUs (AMD EPYC).", "PBEsol stresses of the perfect crystal, for its lattice, in the DFT code (1 atoms): 4 s on 16 vCPUs (AMD EPYC).", "PBEsol single point, with a search for lower electronic states, in the DFT code, 2 runs (108 atoms): 319 to 585 s each on 8 vCPUs (AMD EPYC).", "RPBE stresses of the perfect crystal, for its lattice, in the DFT code (1 atoms): 5 s on 16 vCPUs (AMD EPYC).", "RPBE single point, with a search for lower electronic states, in the DFT code, 2 runs (108 atoms): 466 to 680 s each on 8 vCPUs (AMD EPYC, Intel Xeon).", "r²SCAN relaxation, 18 runs (204 to 205 atoms): 237 to 1,298 s each on 16 vCPUs (AMD EPYC, AMD EPYC 9755, Intel Xeon).", "r²SCAN single point, with a search for lower electronic states, in the DFT code, 2 runs (204 atoms): 47 to 78 s each on one H200.", "r²SCAN single point, with a search for lower electronic states, in the DFT code, 7 runs (204 to 205 atoms): 699 to 1,321 s each on 32 vCPUs (AMD EPYC, Intel Xeon).", "PBEsol single point, with a search for lower electronic states, in the DFT code, 2 runs (204 atoms): 914 to 1,333 s each on 16 vCPUs (AMD EPYC, Intel Xeon).", "RPBE single point, with a search for lower electronic states, in the DFT code, 2 runs (204 atoms): 913 to 1,203 s each on 16 vCPUs (AMD EPYC, Intel Xeon).", "r²SCAN single point, with a search for lower electronic states, in the DFT code, 2 runs (204 atoms): 85 to 89 s each on one H100.", "PBEsol single point, with a search for lower electronic states, in the DFT code, 2 runs (204 atoms): 43 to 45 s each on one H100.", "PBEsol single point, with a search for lower electronic states, in the DFT code (204 atoms): 42 s on one H200.", "RPBE single point, with a search for lower electronic states, in the DFT code, 2 runs (204 atoms): 48 to 50 s each on one H100.", "RPBE single point, with a search for lower electronic states, in the DFT code (204 atoms): 38 s on one H200."]}